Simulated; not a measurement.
{"formula": "Na8GeSi6O18", "space_group": "R-3m", "property": "effective masses", "method": {"name": "r²SCAN without spin–orbit coupling or phonons, as the bare bands' conductivity masses, averaged over each edge's carriers at 300 K", "program": "The DFT code and BoltzTraP2 26.3.1", "known_error": "We have no test on bands as narrow as its holes', whose masses depend strongly on the functional, and whose real carriers often hop as small polarons, while in our tests the electrons' masses of 12 semiconductors were 8% off HSE06's."}, "notes": ["A carrier's mass is the harmonic mean over directions.", "The distance to the next band is the least at one k-point, among the states within 0.1 eV of the edge.", "Coordinates of k are in the reciprocal axes of the conventional cell.", "The remaining notes are on the crystal's structure and ground state.", "The gap in r²SCAN is typically 20 to 30% too narrow, by our tests."], "caution": "Some of these results are doubtful; see the notes after them.", "values": {"electron_mass_mₑ": 0.49, "electron_masses_by_direction_mₑ": {"in the ab plane": 0.48, "along c": 0.52}, "electron_density_of_states_mass_mₑ": 0.48, "effective_density_of_conduction_states_at_300_K_per_cm3": 8.4e+18, "conduction_bottom_at": "Γ", "distance_to_the_next_conduction_band_eV": 1.19, "hole_mass_mₑ": 9.6, "hole_masses_by_direction_mₑ": {"in the ab plane": 8.2, "along c": 14}, "hole_density_of_states_mass_mₑ": 18, "effective_density_of_valence_states_at_300_K_per_cm3": 1.9e+21, "valence_top_at": "zone-boundary point k = (0, 0.5, 1)", "distance_to_the_next_valence_band_eV": 0.0}, "structure": {"cell": {"a": 10.005, "c": 13.071}, "sites": [["Na", "6c", 0, 0, 0.2375], ["Na", "9d", 0.5, 0, 0.5], ["Na", "9e", 0.5, 0, 0], ["Ge", "3a", 0, 0, 0], ["Si", "18h", 0.1542, 0.8458, 0.5713], ["O", "18g", 0.2626, 0, 0.5], ["O", "18h", 0.0857, 0.9143, 0.091], ["O", "18h", 0.1111, 0.8889, 0.6771]], "relaxed_in": "r²SCAN", "starting_structure": "a guess, made by putting other elements into another crystal's structure, and relaxing or resizing it with learned potentials"}, "ground_state": {"method": "r²SCAN", "program": "dft", "energy_above_hull_meV_per_atom": 4, "magnetic_order": "none"}, "notes_on_the_results": {"notes": ["HSE06 puts the valence top at zone-boundary point k = (0, 0, 1.5), so the holes' masses may differ from these."]}, "run_times": {"this_property": ["r²SCAN single point with band energies, 5 runs (33 atoms, 32 k-points): from 11 s (bands at 23 k-points) to 62 s (bands at 320 k-points) on 16 vCPUs (Intel Xeon), summing to 3.0 min.", "r²SCAN single point with band energies (33 atoms, 32 k-points, bands at 1 k-point): 17 s on 4 vCPUs (Intel Xeon).", "BoltzTraP2, band interpolation and Boltzmann transport (33 atoms, 8 bands, 220 irreducible k-points): 5 s on 4 vCPUs (AMD EPYC).", "Together these used 50 vCPU-minutes."]}}